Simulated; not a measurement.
{"formula": "BiFeSe", "space_group": "Pbca", "property": "orbital make-up of the electronic states", "method": {"name": "r²SCAN, with Löwdin's projections of the states", "program": "our DFT code", "known_error": "In our tests on 61 crystals, our DFT code and VASP agreed within 0.05 eV on a centre and 1 point on a share nine times in ten, but another choice of orbitals often changes a share by 10 to 60% of itself, and typically moves a centre by 0.1 eV, or by 0.3 for an early metal's d and 0.7 for a metal's p."}, "notes": ["Our DFT code projects the states on free atoms' orbitals, made orthogonal by Löwdin's method, and our own script averages over energy, so counts and shares are approximate.", "A shell's centre is the mean energy of the middle 80% of its filled states, over all its element's atoms, and its marks are the means around their 10% and 90% points. Its count includes its share of the bonds, so a formally empty shell has one too.", "Energies are from the Fermi level, and states are counted down to −12 eV, or −17 for Bi 6s, Bi 6p and Se 4p. A shell may have gaps between its marks, so its centre is a mean and needn't be a level. Weight in a distant band can pull a mark far out, and the centre too.", "Densities of states are of both spins, and are converged to about 5%, except beside narrow peaks and in dips. Those at the Fermi level are averaged over about 0.1 eV, so beside a steep edge they take in its tail.", "The rest of the states lies in shells that aren't named, such as most elements' outer s, or in no orbital, as between the atoms. Most metals' empty p shells aren't projected on, so their neighbours' counts and shares take in part of that weight.", "These states are calculated without spin–orbit coupling, which would split Bi 6p and Se 4p.", "The remaining notes are on the crystal's structure and ground state.", "r²SCAN can give a metal moments that are too large, or that the real one lacks, and can choose the wrong order."], "values": {"filled_shells": {"Fe 3d": {"electrons_per_atom": 6.6, "centre_eV": -3.09, "lower_mark_eV": -4.8, "upper_mark_eV": -0.7}, "Bi 6s": {"electrons_per_atom": 1.9, "centre_eV": -11.17, "lower_mark_eV": -12.8, "upper_mark_eV": -6.8}, "Bi 6p": {"electrons_per_atom": 3.2, "centre_eV": -3.21, "lower_mark_eV": -7.1, "upper_mark_eV": -0.9}, "Se 4p": {"electrons_per_atom": 4.7, "centre_eV": -3.98, "lower_mark_eV": -5.8, "upper_mark_eV": -1.6}}, "states_at_the_fermi_level_per_eV_per_atom": 0.53, "mean_states_per_eV_per_atom_in_ranges_from_the_fermi_level": {"−1.5 to 0 eV": 0.56, "−0.3 to 0 eV": 0.24, "0 to 0.3 eV": 0.65, "0 to 1.5 eV": 0.8}, "shares_at_the_fermi_level_percent": {"Fe 3d": 50, "Bi 6p": 30, "Se 4p": 11, "Bi 6s": 1, "the rest": 7}, "states_at_the_fermi_level_per_eV_per_atom_of_its_element": {"Fe 3d": 0.8, "Bi 6s": 0.022, "Bi 6p": 0.48, "Se 4p": 0.17}}, "structure": {"cell": {"a": 6.531, "b": 6.537, "c": 12.654}, "sites": [["Fe", "8c", -0.0195, 0.1865, 0.1498], ["Bi", "8c", 0.1406, 0.6833, 0.5654], ["Se", "8c", 0.1248, 0.0547, 0.3188]], "relaxed_in": "r²SCAN", "starting_structure": "a guess, made by putting other elements into a known structure and scaling its cell"}, "ground_state": {"method": "r²SCAN", "program": "our DFT code", "energy_above_hull_meV_per_atom": 240, "magnetic_order": "antiferromagnetic"}, "notes_on_the_results": {"notes": ["Within 1.5 eV of the Fermi level the density of states, per eV and atom and averaged over about 0.1 eV, is highest (1.05) at −0.55 eV. It stays above half of that from −0.83 to −0.38 eV. Within 1.5 eV of the Fermi level it is lowest (0.17) at −0.20 eV.", "The remaining notes are on the crystal's structure and ground state.", "Another structure of this formula, one built by analogy with a form of FeSbSe, in space group P2_1/c, lies 26 meV per atom below the crystal."]}, "run_times": {"this_property": ["Our DFT code, r²SCAN single point with density of states (24 atoms, 108 k-points, 600-point k-mesh for the density of states, spin-polarised): 8.3 min on 16 vCPUs (Intel Xeon)."]}}